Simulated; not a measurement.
{"formula": "RbRaNbS4", "space_group": "P2_1/m", "property": "Bader charges", "method": {"name": "r²SCAN+rVV10, with Bader's analysis of the density", "program": "our DFT code", "known_error": "In our tests on over 100 crystals, our DFT code's and VASP's mean charges of an element differed by 0.01 e in the median, and by about 0.3 e at most, in perchlorates, where our DFT code's match a calculation with all the electrons."}, "notes": ["Sites are numbered by element in the order of the structure's list, and are given only where an element's atoms differ by 0.05 e or more.", "A Bader charge is not an oxidation state: in a salt it's usually smaller, and in an alloy it also counts how the atoms share the space.", "Our own script averages the atoms' charges, and gives any maximum of the density on a bond between two like atoms of a non-metal or metalloid to those atoms.", "The values leave out spin–orbit coupling.", "The remaining notes are on the crystal's structure and ground state.", "Nearly all the compounds of Ra from which the hull is built are copies of like elements' compounds, so a missing competing phase is likelier than usual.", "The gap in r²SCAN+rVV10 is typically 20 to 30% too narrow, by our tests."], "values": {"mean_charges_e": {"Rb": 0.84, "Ra": 1.54, "Nb": 1.9, "S": -1.07}, "charges_of_unlike_sites_e": {"S1": -1.12, "S2": -1.07, "S3": -1.04}, "mean_basin_volumes_Å3": {"Rb": 29.0, "Ra": 31.0, "Nb": 14.2, "S": 36.3}}, "structure": {"cell": {"a": 7.173, "b": 6.984, "c": 9.264, "beta": 108.41}, "sites": [["Rb", "2e", 0.1905, 0.25, 0.422], ["Ra", "2e", 0.276, 0.25, 0.9572], ["Nb", "2e", 0.6929, 0.25, 0.7865], ["S", "2e", 0.8591, 0.25, 0.0429], ["S", "2e", 0.9046, 0.25, 0.6487], ["S", "4f", 0.5099, 0.0071, 0.2638]], "relaxed_in": "r²SCAN+rVV10", "starting_structure": "a guess, made by putting other elements into another crystal's structure, with its cell estimated from like compounds, by learned potentials and a fit to DFT's volumes"}, "ground_state": {"method": "r²SCAN+rVV10", "program": "our DFT code", "energy_above_hull_meV_per_atom": 0, "magnetic_order": "none"}, "run_times": {"this_property": ["Our DFT code, r²SCAN+rVV10 single point with Bader charges (14 atoms, 90 k-points): 21 s on 16 vCPUs (Intel Xeon)."]}}